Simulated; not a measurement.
{"formula": "Sc7Pt2Se2", "space_group": "Imm2", "property": "magnetic ground state among collinear orders", "method": {"name": "r²SCAN", "program": "dft", "known_error": "On metals with no moment on V to Ni or in an f shell in our tests, it told rightly whether a magnet has a net moment or is an antiferromagnet in 4 of 7, gave moments to 7 of 18 that have no magnetic order, and made weak magnets' moments several times too large. Its competing phases and elements may have used any of our builds. Put on one zero, their energies agreed within 0.13 meV per atom in nine of ten, but about one magnetic run in fifty ended in another state."}, "notes": ["The moments are spins alone, and a site's is that within a sphere whose radius is about 0.4 of its atom's shortest bond.", "A label such as Sc1 counts that element's sites, in the structure's order.", "The values with spin–orbit coupling rest on a further run, with no atom moved and the spins started along c. All the others leave it out.", "The polarisation is averaged over about 0.1 eV."], "caution": "Some of these results are doubtful; see the notes after them.", "structure": {"cell": {"a": 3.695, "b": 14.064, "c": 8.759}, "sites": [["Sc", "2a", 0, 0, 0], ["Sc", "4d", 0, 0.122, 0.4076], ["Sc", "4d", 0, 0.3185, 0.6233], ["Sc", "4d", 0, 0.3638, 0.2563], ["Pt", "4d", 0, 0.2376, 0.9252], ["Se", "2a", 0, 0, 0.6559], ["Se", "2b", 0, 0.5, 0.7532]], "relaxed_in": "r²SCAN", "starting_structure": "a guess, made by putting other elements into another crystal's structure, and relaxing or resizing it with learned potentials"}, "values": {"magnetic_order": "ferromagnetic", "kind_of_order_is_decided_in_this_method": false, "net_moment_μB_per_formula_unit": 0.69, "magnetisation_T": 0.035, "site_moments_μB": {"Sc1": 0.11, "Sc2": 0.07, "Sc3": 0.05}, "spin_polarisation_at_fermi_level_percent": 6, "with_spin_orbit": {"net_spin_moment_μB_per_formula_unit": 0.54}, "without_it_on_the_same_k_points": {"net_spin_moment_μB_per_formula_unit": 0.54}, "list_of_orders": [{"order": "parallel spins", "energy_meV_per_magnetic_atom": 0}, {"order": "no moments", "energy_meV_per_magnetic_atom": 0.4}]}, "ground_state": {"method": "r²SCAN", "program": "dft", "energy_above_hull_meV_per_atom": 0}, "notes_on_the_results": {"notes": ["By their coarse meshes of k-points, the list's energies can be several meV off.", "The magnetic order is undecided, since the lowest states are too close to rank with confidence. One of them has no moments, and the values are for another. The pairs that Se bridges at over 140° are Sc–Se–Sc at 5.42 Å (141°) and 5.47 Å (142°). DFT often gives a metal weak moments that the real one lacks, so this one's may not be real.", "No state is clearly lower than this one, of those found from seven collinear starts. The list's distances and energies, per magnetic atom, are from rougher runs with fewer k-points, on the structure relaxed from parallel spins. With the full k-points, and relaxed only where that promised a gain, the best other state lies 2.7 meV per magnetic atom higher. One rougher run, whose opposed spins are slight within the atomic spheres, ended 0.5 meV per magnetic atom below parallel spins, and isn't counted among the other states. The atoms that count as magnetic here are 3/7 of the Sc."]}}